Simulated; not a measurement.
{"series": "Adsorption of the compounds M(NMe2)4 on Si₀.₅Ge₀.₅(100)-(2×1), with one H on each dimer atom", "what_changes": "the central atom M", "about": "These values are gathered from the members' own records, and the series may have further members that aren't given here. A pair of members is compared in the methods that have both. The methods disagree on it if two put it in opposite orders, each by more than any stated margin, and it's otherwise too close to tell if one is within that margin. Signs are counted likewise. A percentage is null where the mean size is within the margin. Agreement between methods doesn't show that they're right.", "quantities": [{"quantity": "adsorption energy, in eV", "methods_and_checks": ["Plane-wave PAW DFT, with one adsorbate in a periodic slab's cell. A learned potential proposed the poses, r²SCAN+rVV10 relaxed the best, and the other functionals took its lowest structure, which they relaxed again on metals and left as it was elsewhere, so another form may be lower in them. Each value is for the lowest structure found in which the adsorbate stays whole, counted from the clean slab and the free adsorbate, and is negative for binding. A member that reacted in every start, or in effect in its lowest structure, is missing. Reactions weren't searched for and no barrier was calculated, so a member with no remark on a lower product may be only metastable too. Members can also differ in their cell, as each one's coverage shows, and unlike surfaces in their slab's thickness and in how fully they're ended."], "members": [{"member": "Ti(NMe2)4", "note": "0.8 per nm²; no bond to the surface; its class is unchecked against measurements", "r²SCAN+rVV10": -0.65, "rev-vdW-DF2": -0.6, "RPBE-D3": -0.63, "HSE06-D3": -0.79, "ωB97M-V": -0.77}, {"member": "Zr(NMe2)4", "note": "0.8 per nm²; no bond to the surface; its class is unchecked against measurements", "r²SCAN+rVV10": -0.69, "rev-vdW-DF2": -0.62, "RPBE-D3": -0.65, "HSE06-D3": -0.84, "ωB97M-V": -0.81}, {"member": "Mo(NMe2)4", "note": "0.8 per nm²; no bond to the surface; its class is unchecked against measurements; its own record has a doubt", "r²SCAN+rVV10": -0.73, "rev-vdW-DF2": -0.68, "RPBE-D3": -0.7, "HSE06-D3": -0.89}, {"member": "Sn(NMe2)4", "note": "0.8 per nm²; no bond to the surface; the search also met a lower product of a reaction, at -1.42 eV in r²SCAN+rVV10; its class is unchecked against measurements", "r²SCAN+rVV10": -0.68, "rev-vdW-DF2": -0.61, "RPBE-D3": -0.61, "HSE06-D3": -0.84, "ωB97M-V": -0.82}, {"member": "Hf(NMe2)4", "note": "0.8 per nm²; no bond to the surface; its class is unchecked against measurements", "r²SCAN+rVV10": -0.69, "rev-vdW-DF2": -0.62, "RPBE-D3": -0.64, "HSE06-D3": -0.83, "ωB97M-V": -0.81}], "agreement": {"margin": 0.05, "all methods": {"on_each_member's_sign": {"agree": 5, "disagree": 0}, "on_each_pair's_order": {"agree": 1, "disagree": 0, "too_close_to_tell": 9}}, "rev-vdW-DF2 against r²SCAN+rVV10": {"on_each_member's_sign": {"agree": 5, "disagree": 0}, "on_each_pair's_order": {"agree": 1, "disagree": 0, "too_close_to_tell": 9}, "mean_difference": 0.062, "mean_absolute_difference_as_percent_of_the_mean_size": 9.0, "mean_absolute_difference_in_changes_between_members_as_percent_of_their_mean_size": null}, "RPBE-D3 against r²SCAN+rVV10": {"on_each_member's_sign": {"agree": 5, "disagree": 0}, "on_each_pair's_order": {"agree": 1, "disagree": 0, "too_close_to_tell": 9}, "mean_difference": 0.042, "mean_absolute_difference_as_percent_of_the_mean_size": 6.1, "mean_absolute_difference_in_changes_between_members_as_percent_of_their_mean_size": null}, "HSE06-D3 against r²SCAN+rVV10": {"on_each_member's_sign": {"agree": 5, "disagree": 0}, "on_each_pair's_order": {"agree": 1, "disagree": 0, "too_close_to_tell": 9}, "mean_difference": -0.15, "mean_absolute_difference_as_percent_of_the_mean_size": 21.8, "mean_absolute_difference_in_changes_between_members_as_percent_of_their_mean_size": null}, "ωB97M-V against r²SCAN+rVV10": {"on_each_member's_sign": {"agree": 4, "disagree": 0}, "on_each_pair's_order": {"agree": 0, "disagree": 0, "too_close_to_tell": 6}, "mean_difference": -0.125, "mean_absolute_difference_as_percent_of_the_mean_size": 18.5, "mean_absolute_difference_in_changes_between_members_as_percent_of_their_mean_size": null}}}]}